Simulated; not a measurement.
{"series": "Paramagnetic pairs with Be on a site of B in cubic BN, at the charge -1", "what_changes": "its partner (a small v is a vacancy)", "about": "These values are gathered from the members' own records, and the series may have further members that aren't given here. A pair of members is compared in the methods that have both. The methods disagree on it if two put it in opposite orders, each by more than any stated margin, and it's otherwise too close to tell if one is within that margin. Signs are counted likewise. A percentage is null where the mean size is within the margin. Agreement between methods doesn't show that they're right.", "quantities": [{"quantity": "the principal hyperfine coupling of ¹¹B, for the shell and along the axis where it's largest in HSE06, in MHz", "methods_and_checks": ["These are calculated by DFT in VASP, in HSE06, a dielectric-dependent PBE0, r²SCAN and PBEsol, all at HSE06's static structure, with no spin–orbit coupling. Even in the hybrids, a small isotropic part can be off by tens of per cent or more for that reason, as each record's tests on radicals show. Each cell has one k-point. For the same spin density a coupling goes as 1/S. Against measured couplings, HSE06's median error in size was 7% for nuclei other than transition-metal guests' own, which passed our check, and 39% for those, which missed it: d³ and d⁵ ions were too small, and the d⁷ and d⁸ ions of Co, Ni and Cu too large."], "members": [{"member": "Be_B, S = 1/2", "HSE06": -18.8, "DD-PBE0": -18.1, "r²SCAN": -17.6, "PBEsol": -10.4}, {"member": "C_B, S = 1/2", "note": "never the lowest charge", "HSE06": 28.2, "DD-PBE0": 28.1, "r²SCAN": 30.0, "PBEsol": 23.4}, {"member": "C_N, S = 1/2", "HSE06": -17.7, "DD-PBE0": -17.4, "r²SCAN": -20.6, "PBEsol": -13.6}, {"member": "H_i, S = 1/2", "note": "never the lowest charge", "HSE06": 6.05, "DD-PBE0": 6.33, "r²SCAN": 3.23, "PBEsol": 9.45}, {"member": "Mg_B, S = 1/2", "HSE06": -23.4, "DD-PBE0": -22.7, "r²SCAN": -23.9, "PBEsol": -14.4}, {"member": "v_N, S = 1/2", "HSE06": 366.0, "DD-PBE0": 363.0, "r²SCAN": 410.0, "PBEsol": 305.0}], "agreement": {"margin": 1.0, "all methods": {"on_each_member's_sign": {"agree": 6, "disagree": 0}, "on_each_pair's_order": {"agree": 13, "disagree": 1, "too_close_to_tell": 1}}, "DD-PBE0 against HSE06": {"on_each_member's_sign": {"agree": 6, "disagree": 0}, "on_each_pair's_order": {"agree": 14, "disagree": 0, "too_close_to_tell": 1}, "mean_difference": -0.187, "mean_absolute_difference_as_percent_of_the_mean_size": 1.1, "mean_absolute_difference_in_changes_between_members_as_percent_of_their_mean_size": 1.0}, "r²SCAN against HSE06": {"on_each_member's_sign": {"agree": 6, "disagree": 0}, "on_each_pair's_order": {"agree": 14, "disagree": 1}, "mean_difference": 6.8, "mean_absolute_difference_as_percent_of_the_mean_size": 11.6, "mean_absolute_difference_in_changes_between_members_as_percent_of_their_mean_size": 11.8}, "PBEsol against HSE06": {"on_each_member's_sign": {"agree": 6, "disagree": 0}, "on_each_pair's_order": {"agree": 13, "disagree": 1, "too_close_to_tell": 1}, "mean_difference": -6.82, "mean_absolute_difference_as_percent_of_the_mean_size": 19.7, "mean_absolute_difference_in_changes_between_members_as_percent_of_their_mean_size": 18.5}}}, {"quantity": "the principal hyperfine coupling of ¹⁴N, for the shell and along the axis where it's largest in HSE06, in MHz", "methods_and_checks": ["These are calculated by DFT in VASP, in HSE06, a dielectric-dependent PBE0, r²SCAN and PBEsol, all at HSE06's static structure, with no spin–orbit coupling. Even in the hybrids, a small isotropic part can be off by tens of per cent or more for that reason, as each record's tests on radicals show. Each cell has one k-point. For the same spin density a coupling goes as 1/S. Against measured couplings, HSE06's median error in size was 7% for nuclei other than transition-metal guests' own, which passed our check, and 39% for those, which missed it: d³ and d⁵ ions were too small, and the d⁷ and d⁸ ions of Co, Ni and Cu too large."], "members": [{"member": "Be_B, S = 1/2", "HSE06": 62.2, "DD-PBE0": 59.9, "r²SCAN": 56.2, "PBEsol": 36.2}, {"member": "C_B, S = 1/2", "note": "never the lowest charge", "HSE06": 94.5, "DD-PBE0": 93.8, "r²SCAN": 94.4, "PBEsol": 82.8}, {"member": "C_N, S = 1/2", "HSE06": 16.8, "DD-PBE0": 16.7, "r²SCAN": 18.3, "PBEsol": 15.5}, {"member": "H_i, S = 1/2", "note": "never the lowest charge", "HSE06": 34.3, "DD-PBE0": 34.1, "r²SCAN": 35.6, "PBEsol": 30.1}, {"member": "Mg_B, S = 1/2", "HSE06": 92.3, "DD-PBE0": 89.7, "r²SCAN": 94.3, "PBEsol": 61.0}, {"member": "v_N, S = 1/2", "HSE06": 12.2, "DD-PBE0": 12.2, "r²SCAN": 13.5, "PBEsol": 13.2}], "agreement": {"margin": 1.0, "all methods": {"on_each_member's_sign": {"agree": 6, "disagree": 0}, "on_each_pair's_order": {"agree": 14, "disagree": 0, "too_close_to_tell": 1}}, "DD-PBE0 against HSE06": {"on_each_member's_sign": {"agree": 6, "disagree": 0}, "on_each_pair's_order": {"agree": 15, "disagree": 0}, "mean_difference": -0.983, "mean_absolute_difference_as_percent_of_the_mean_size": 1.9, "mean_absolute_difference_in_changes_between_members_as_percent_of_their_mean_size": 3.0}, "r²SCAN against HSE06": {"on_each_member's_sign": {"agree": 6, "disagree": 0}, "on_each_pair's_order": {"agree": 14, "disagree": 0, "too_close_to_tell": 1}, "mean_difference": 0.0, "mean_absolute_difference_as_percent_of_the_mean_size": 3.9, "mean_absolute_difference_in_changes_between_members_as_percent_of_their_mean_size": 6.7}, "PBEsol against HSE06": {"on_each_member's_sign": {"agree": 6, "disagree": 0}, "on_each_pair's_order": {"agree": 15, "disagree": 0}, "mean_difference": -12.2, "mean_absolute_difference_as_percent_of_the_mean_size": 24.2, "mean_absolute_difference_in_changes_between_members_as_percent_of_their_mean_size": 36.5}}}]}